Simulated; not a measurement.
{"formula": "La3Pd2ZnIn3", "space_group": "P-62m", "property": "plasma frequency and Fermi velocity", "method": {"name": "r²SCAN", "program": "The DFT code and BoltzTraP2 26.3.1", "known_error": "In our tests on 28 metals, its plasma frequencies missed the measured ones by 13% in the median and were mostly too high, most of all in the magnets Fe and FeSn, at 1.7 and 2.6 times the measured."}, "notes": ["BoltzTraP2 interpolated the bands from 528 irreducible k-points. The sums over the Fermi surface are at 300 K, without spin–orbit coupling. The plasma frequency is Drude's, unscreened. All electrons are taken to have one mean free path λ, which isn't calculated. Correlations that make electrons heavier are left out."], "values": {"plasma_frequency_eV": 2.67, "rms_fermi_velocity_1e5_m_per_s": 3.76, "resistivity_times_mean_free_path_1e-16_ohm_m2": 28.6, "lowest_plasma_frequency_eV": 2.03, "highest_plasma_frequency_eV": 3.64, "resistivity_times_mean_free_path_along_best_axis_1e-16_ohm_m2": 17.2, "resistivity_times_mean_free_path_along_worst_axis_1e-16_ohm_m2": 42.6}, "structure": {"cell": {"a": 7.754, "c": 4.208}, "sites": [["La", "3f", 0.4183, 0, 0], ["Pd", "2d", "1/3", "2/3", 0.5], ["Zn", "1a", 0, 0, 0], ["In", "3g", 0.7562, 0, 0.5]], "relaxed_in": "r²SCAN", "starting_structure": "a guess, made by putting other elements into another crystal's structure, and relaxing or resizing it with learned potentials"}, "ground_state": {"method": "r²SCAN", "program": "dft", "energy_above_hull_meV_per_atom": 4, "magnetic_order": "none"}, "notes_on_the_results": {"notes": ["The plasma frequency is 2.03 eV in the ab plane and 3.64 along c, with a root mean square of 2.67. On their own k-mesh, these sums have 0.47 states per eV and atom at the Fermi level.", "The resistivity times λ is 42.6 × 10⁻¹⁶ Ω m² in the ab plane and 17.2 along c, with a harmonic mean of 28.6."]}, "run_times": {"this_property": ["r²SCAN single point with band energies (9 atoms, 250 k-points, bands at 42 k-points): 32 s on 4 vCPUs (AMD EPYC).", "r²SCAN single point with band energies, 6 runs (9 atoms, 250 k-points): from 14 s (bands at 108 k-points) to 31 s (bands at 320 k-points) on 16 vCPUs (AMD EPYC), summing to 2.4 min.", "BoltzTraP2, band interpolation and Boltzmann transport, 4 runs (9 atoms, 6 bands): from 3 s (42 irreducible k-points) to 7 s (528 irreducible k-points) on 4 vCPUs (AMD EPYC), summing to 17 s.", "Together these used 42 vCPU-minutes."]}}